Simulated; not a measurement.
{"material": "P2₁/m Bi₂In₄S₉(001) on I-42d ZnGeAs₂(110)", "family": "junctions of semiconductors and insulators", "design": {"substrate": "ZnGeAs2", "film": "Bi2In4S9", "fit": 1}, "method": "One abrupt interface between two stoichiometric slabs in vacuum, at 0 K, with the film strained to the substrate. Indices are on the axes of each space group's standard setting. Each crystal was relaxed beforehand in r²SCAN+rVV10 in VASP. The learned potential PET-MAD ranked its faces and endings, and with D3 chose the arrangement, and but for magnetic metals and some other magnets set the film's thinning and inner displacements and each slab's far face, which DFT holds as they are. r²SCAN+rVV10 in our DFT code (PAW, 480 eV, dipole correction) relaxed up to 6 Å on each side of the interface, and the same atoms of each slab alone, for up to three pairs of endings. The values are those of the pair with the highest work of separation less the cost of its two cuts, which is the potential's less what the bare slabs gain in DFT. Band edges are those of the unstrained bulk crystals in HSE06, plus any spin–orbit shift, lined up by the atoms' potentials in each slab's middle, and followed to the interface along any field there. The spin–orbit shifts of Bi₂In₄S₉ are HSE06's own, on that build. They're how far the whole zone's edges move, against the mean potential, when the coupling is turned on. The spin–orbit shifts of ZnGeAs₂ are from r²SCAN in VASP.", "check_against_measurements": {"summary": "The valence offsets were compared with published measurements on 103 pairs, whatever face was measured, and the conduction offsets on 40, many of them derived from measured gaps. They were 0.91 and 0.93 eV off (root mean square). Half of the valence offsets were within 0.38 eV, but 19 missed by over 1 eV, and the worst by 3.9 eV. Sorted afterwards, those with a face that is said to be made neutral by a partly filled plane, or with a warning of a field, did no better than predicting no change, and those with a gap of over 6 eV were about 1.2 eV off. The work and the dipole are unchecked. About a fifth of the library was added after this comparison: most of its magnets, ordered alloys and semimetals, every crystal of over 24 atoms, and those with Pr, Nd or a noble gas.", "properties": {"valence offset": {"bar": "missed, with a mean error in a change of 0.92 eV, against a bar of 0.35 and 1.76 for predicting no change", "least_change_taken_as_resolved": "0.95 eV"}, "conduction offset": {"bar": "missed, with a mean error in a change of 0.70 eV, against a bar of 0.35 and 1.42 for predicting no change", "least_change_taken_as_resolved": "0.95 eV"}}}, "known_limit": "Our DFT code often warns that a k-mesh, which is shifted off Γ, lacks the crystal's symmetry. For 107 bulk crystals with that warning, the HSE06 gaps were within 0.1 eV of VASP's. Its effect on the slabs is untested.", "warnings": ["Only those faces of Bi₂In₄S₉ that have small cells were tried, so it may have one of lower energy.", "Nothing tests how far the two crystals would react in time, or whether this interface could be grown. Other faces, endings or oxygen contents can give very different values."], "caution": "Some of these results are doubtful; see the notes after them.", "substrate": {"formula": "ZnGeAs2", "space_group": "I-42d", "lattice_lengths_A": [5.655, 5.655, 11.166], "face": "(110)", "cells_in_the_ending": 1, "outer_planes_before_relaxing": "ZnGeAs₂, ZnGeAs₂ at 2.0 Å", "on_the_relaxed_bare_face": "each element's outermost atom lies at a depth of 0.0 Å for As, 0.8 Å for Zn and 0.8 Å for Ge", "hse06_gap_eV": 1.02, "r2scan_rvv10_gap_without_spin_orbit_coupling_eV": 0.65, "spin_orbit_coupling_included": true, "bare_ionisation_energy_eV": 5.14, "bare_electron_affinity_eV": 4.12}, "film": {"formula": "Bi2In4S9", "space_group": "P2_1/m", "lattice_lengths_A": [11.127, 3.925, 16.244], "face": "(001)", "cells_in_the_ending": 1, "outer_planes_before_relaxing": "S, BiS at 0.4 Å, In at 0.8 Å, S at 1.8 Å", "on_the_relaxed_bare_face": "each element's outermost atom lies at a depth of 0.0 Å for S, 0.9 Å for In and 1.3 Å for Bi", "note": "The lattice lengths are the unstrained crystal's, and the bare levels the strained film's.", "hse06_gap_eV": 2.17, "r2scan_rvv10_gap_without_spin_orbit_coupling_eV": 2.06, "spin_orbit_coupling_included": true, "bare_ionisation_energy_eV": 6.45, "bare_electron_affinity_eV": 4.27}, "fit": "2 cells of Bi₂In₄S₉(001) on 2 of ZnGeAs₂(110), with [010] along [1-10], in 89.3 Å² and 216 atoms; the film is strained by +1.9% and +0.4% in the plane and −0.9% along its normal", "values": {"valence_offset_eV": -1.53, "conduction_offset_eV": -0.38, "work_of_separation_J_per_m2": 1.0, "shortest_distance_across_A": 2.27, "interface_dipole_eV": -0.23, "alignment": "staggered (type II), with the lower conduction edge in Bi₂In₄S₉ and the higher valence edge in ZnGeAs₂"}, "standard_errors": {}, "definitions": {"valence_offset_eV": "The film's valence edge less the substrate's.", "conduction_offset_eV": "The film's conduction edge less the substrate's.", "work_of_separation_J_per_m2": "The energy to part the interface into two relaxed slabs, with the film still strained.", "shortest_distance_across_A": "The shortest distance between an atom of the substrate and one of the film.", "interface_dipole_eV": "How far joining raises the film's levels against the substrate's, from where a common vacuum level puts them."}, "search": ["the learned potential PET-MAD, with D3's dispersion, relaxed 96 placings of 3 pairs of endings, and has a work of separation of 1.00 J/m² for this one", "ZnGeAs₂ ends, before relaxing and in one cell of its face, in ZnGeAs₂, ZnGeAs₂ at 2.0 Å", "Bi₂In₄S₉ ends, before relaxing and in one cell of its face, in S, BiS at 0.4 Å, In at 0.8 Å, S at 1.8 Å"], "other_endings": ["in the same DFT with Bi₂In₄S₉ ending in Bi, InS₂ at 0.3 Å, S at 0.7 Å, S at 2.6 Å, which ranks 0.24 J/m² behind: valence offset −1.60 eV, conduction offset −0.45 eV, dipole −0.45 eV and work of separation 0.76 J/m², with a bare ionisation energy of 6.30 eV for Bi₂In₄S₉ and S–Ge nearest across (its joined cell's furthest atom, of S, moved 1.08 Å; less sure, for the start of a reaction or of mixing)", "in the same DFT with Bi₂In₄S₉ ending in Bi, S at 0.3 Å, S at 2.6 Å, InS at 3.0 Å (the cut goes through a plane of InS₂, and leaves it partly filled, with S), which ranks 0.81 J/m² behind: valence offset −0.36 eV, conduction offset +0.79 eV, dipole −0.85 eV and work of separation 0.25 J/m², with a bare ionisation energy of 4.66 eV for Bi₂In₄S₉ and S–Ge nearest across (its joined cell's furthest atom, of Bi, moved 2.02 Å; less sure, for next to no gap in the joined cell, states deep in a bare slab's gap, a rearranged joined cell and a rearranged bare slab)"], "bonding": "shortest distance across 2.27 Å (S–Ge, the film's atom first); contacts within 1.17 times their covalent radii and 0.7 Å of both atoms' shortest: S–Ge 2.2 per nm² at 2.27–2.31 Å, S–Zn 2.2 per nm² at 2.31–2.34 Å, In–As 2.2 per nm² at 2.63–2.79 Å, Bi–As 1.1 per nm² at 2.76 Å", "structure": {"cell_A": [[4.657, 6.502, 0.0], [-9.078, 6.502, 0.0], [0.0, 0.0, 69.12]], "symbols": "As Zn Ge As As Zn Ge As As Zn Ge As As Zn Ge As As Zn Ge As As Zn Ge As As Zn Ge As As Zn Ge As As Zn Ge As As Zn Ge As As Zn Ge As As Zn Ge As As Zn Ge As As Zn Ge As As Zn Ge As As Zn Ge As As Zn Ge As As Zn Ge As As Zn Ge As As Zn Ge As As Zn Ge As As Zn Ge As As Zn Ge As As Zn Ge As S S Bi In S In S S S In Bi S S In S S In S S Bi In S S S In S In Bi S S S S Bi In S In S S S In Bi S S In S S In S S Bi In S S S In S In Bi S S S S Bi In S In S S S In Bi S S In S S In S S Bi In S S S In S In Bi S S S S Bi In S In S S S In Bi S S In S S In S S Bi In S S S In S In Bi S S", "substrate_atoms": 96, "positions_from_the_learned_potential_A": [[1.35, 3.98, 7.18], [-0.75, 3.07, 7.95], [-5.36, 6.15, 7.98], [-3.23, 7.16, 7.41], [-6.75, 7.35, 9.53], [2.26, 3.31, 9.4], [-9.04, 6.49, 9.51], [-4.47, 10.55, 9.55], [-3.32, 7.3, 11.53], [-5.63, 6.5, 11.55], [-1.12, 3.24, 11.54], [1.19, 4.05, 11.51], [-4.45, 10.56, 13.53], [-9.08, 6.5, 13.53], [-6.75, 9.75, 13.53], [-6.78, 7.32, 13.53], [1.2, 4.07, 15.53], [-1.11, 3.25, 15.53], [-5.64, 6.5, 15.53], [-3.35, 7.31, 15.53], [-6.78, 7.31, 17.53], [2.33, 3.25, 17.53], [-9.08, 6.5, 17.53], [-4.45, 10.57, 17.53], [-3.34, 7.32, 19.53], [1.22, 6.5, 19.53], [-1.11, 3.25, 19.53], [1.19, 4.06, 19.53], [-4.45, 10.56, 21.53], [0.0, 0.0, 21.53], [2.33, 3.25, 21.53], [-6.78, 7.32, 21.53], [1.2, 4.07, 23.53], [-1.11, 3.25, 23.53], [-5.64, 6.5, 23.53], [-3.35, 7.31, 23.53], [-6.77, 7.31, 25.53], [-6.73, 9.75, 25.51], [-4.42, 13.0, 25.52], [-4.42, 10.55, 25.54], [-3.32, 7.29, 27.53], [1.15, 6.57, 27.57], [-1.1, 3.26, 27.56], [1.16, 4.15, 27.44], [-4.38, 10.54, 29.53], [-4.4, 12.99, 29.36], [-6.66, 9.74, 29.28], [-6.8, 7.36, 29.38], [-5.52, 3.98, 7.18], [-2.96, 9.57, 7.95], [1.51, 6.15, 7.98], [3.64, 7.16, 7.41], [0.11, 7.35, 9.53], [-4.6, 3.31, 9.4], [-2.17, 6.49, 9.51], [-2.26, 4.05, 9.55], [3.54, 7.3, 11.53], [1.24, 6.5, 11.55], [-3.33, 9.74, 11.54], [-1.02, 10.55, 11.51], [-2.24, 4.06, 13.53], [-2.21, 6.5, 13.53], [-4.54, 3.25, 13.53], [0.09, 7.32, 13.53], [-5.67, 4.07, 15.53], [-3.32, 9.75, 15.53], [1.22, 6.5, 15.53], [3.52, 7.31, 15.53], [0.09, 7.31, 17.53], [-4.54, 3.25, 17.53], [-2.21, 6.5, 17.53], [-2.24, 4.07, 17.53], [-1.13, 0.81, 19.53], [-5.64, 6.5, 19.53], [-3.32, 9.75, 19.53], [-1.02, 10.56, 19.53], [-2.24, 4.06, 21.53], [-2.21, 6.5, 21.53], [-4.54, 3.25, 21.53], [0.09, 7.32, 21.53], [-5.67, 4.07, 23.53], [-3.32, 9.75, 23.53], [1.22, 6.5, 23.53], [3.52, 7.31, 23.53], [0.08, 7.33, 25.51], [-4.52, 3.26, 25.52], [-2.21, 6.51, 25.53], [-2.23, 4.07, 25.54], [3.46, 7.33, 27.47], [-5.6, 6.47, 27.51], [-3.26, 9.73, 27.55], [-5.61, 4.05, 27.53], [-2.16, 4.03, 29.66], [-2.2, 6.5, 29.57], [0.18, 9.67, 29.53], [0.09, 7.28, 29.63], [-3.81, 5.13, 61.94], [-6.46, 9.49, 61.43], [-4.48, 8.07, 60.58], [-1.54, 5.96, 61.06], [-1.25, 3.29, 60.58], [0.84, 1.81, 59.82], [-6.16, 6.81, 58.95], [-2.07, 6.34, 58.58], [1.46, 3.81, 58.28], [-2.02, 3.85, 58.19], [-4.67, 8.2, 56.19], [-1.41, 3.41, 55.85], [-4.33, 5.5, 55.87], [1.07, 4.09, 55.82], [-7.5, 7.79, 55.52], [-4.63, 8.18, 53.61], [-4.12, 5.38, 53.31], [1.29, 3.97, 53.25], [-1.64, 6.06, 53.28], [-7.45, 7.78, 52.94], [-0.6, 5.28, 51.2], [-5.06, 6.02, 51.08], [-0.76, 2.93, 50.42], [-6.0, 9.18, 49.56], [-3.87, 7.63, 49.5], [-1.8, 6.17, 49.08], [-1.79, 3.68, 48.07], [-7.41, 7.76, 47.78], [-5.3, 6.2, 47.6], [0.63, 4.39, 47.29], [-2.69, 4.36, 45.79], [-5.84, 9.05, 45.48], [-3.74, 7.48, 45.3], [-0.28, 5.07, 45.01], [-0.26, 2.57, 44.0], [-7.26, 7.62, 43.58], [-5.14, 6.06, 43.51], [-1.3, 5.81, 42.66], [-6.08, 9.22, 42.0], [-1.44, 3.46, 41.89], [-3.67, 7.49, 40.14], [-0.42, 2.7, 39.8], [-3.34, 4.79, 39.82], [2.07, 3.38, 39.76], [-6.51, 7.08, 39.46], [-3.64, 7.47, 37.56], [-3.13, 4.67, 37.26], [2.28, 3.26, 37.2], [-0.65, 5.35, 37.22], [-6.46, 7.06, 36.88], [0.57, 4.41, 35.31], [-4.11, 5.37, 35.0], [0.3, 2.2, 34.28], [-5.12, 8.57, 34.06], [-2.71, 6.83, 33.59], [-0.7, 5.39, 33.15], [-0.91, 3.03, 31.95], [-5.93, 6.85, 31.98], [-3.41, 7.42, 31.32], [1.54, 3.88, 31.27], [-1.48, 8.38, 61.94], [-4.13, 12.74, 61.43], [-2.15, 11.32, 60.58], [0.79, 9.21, 61.06], [1.08, 6.54, 60.58], [3.16, 5.06, 59.82], [-3.83, 10.06, 58.95], [0.26, 9.59, 58.58], [3.79, 7.07, 58.28], [0.31, 7.1, 58.19], [-2.34, 11.45, 56.19], [0.92, 6.66, 55.85], [-2.01, 8.75, 55.87], [3.4, 7.34, 55.82], [-5.17, 11.04, 55.52], [-2.3, 11.43, 53.61], [-1.79, 8.63, 53.31], [3.62, 7.22, 53.25], [0.69, 9.31, 53.28], [-5.12, 11.03, 52.94], [1.73, 8.53, 51.2], [-2.74, 9.28, 51.08], [1.57, 6.18, 50.42], [-3.67, 12.43, 49.56], [-1.54, 10.88, 49.5], [0.53, 9.42, 49.08], [0.54, 6.93, 48.07], [-5.08, 11.01, 47.78], [-2.97, 9.45, 47.6], [2.96, 7.64, 47.29], [-0.36, 7.61, 45.79], [-3.51, 12.3, 45.48], [-1.41, 10.74, 45.3], [2.05, 8.32, 45.01], [2.07, 5.82, 44.0], [-4.93, 10.87, 43.58], [-2.81, 9.31, 43.51], [1.03, 9.06, 42.66], [-3.75, 12.47, 42.0], [0.89, 6.71, 41.89], [-1.35, 10.74, 40.14], [1.91, 5.95, 39.8], [-1.01, 8.04, 39.82], [4.39, 6.63, 39.76], [-4.18, 10.33, 39.46], [-1.31, 10.72, 37.56], [-0.8, 7.92, 37.26], [4.61, 6.51, 37.2], [1.68, 8.6, 37.22], [-4.13, 10.32, 36.88], [-1.76, 1.31, 35.26], [-1.75, 8.53, 35.04], [2.56, 5.53, 34.33], [-2.74, 11.69, 34.05], [-0.59, 10.16, 33.6], [-3.15, 2.26, 33.2], [1.33, 6.51, 31.84], [-4.69, 10.71, 32.7], [-1.1, 10.61, 31.18], [3.83, 7.02, 31.42]], "relaxed_positions_A": [[1.35, 3.98, 7.18], [-0.75, 3.07, 7.95], [-5.36, 6.15, 7.98], [-3.23, 7.16, 7.41], [-6.75, 7.35, 9.53], [2.26, 3.31, 9.4], [-9.04, 6.49, 9.51], [-4.47, 10.55, 9.55], [-3.32, 7.3, 11.53], [-5.63, 6.5, 11.55], [-1.12, 3.24, 11.54], [1.19, 4.05, 11.51], [-4.45, 10.56, 13.53], [-9.08, 6.5, 13.53], [-6.75, 9.75, 13.53], [-6.78, 7.32, 13.53], [1.2, 4.07, 15.53], [-1.11, 3.25, 15.53], [-5.64, 6.5, 15.53], [-3.35, 7.31, 15.53], [-6.78, 7.31, 17.53], [2.33, 3.25, 17.53], [-9.08, 6.5, 17.53], [-4.45, 10.57, 17.53], [-3.34, 7.32, 19.53], [1.22, 6.5, 19.53], [-1.11, 3.25, 19.53], [1.19, 4.06, 19.53], [-4.45, 10.56, 21.53], [0.0, 0.0, 21.53], [2.33, 3.25, 21.53], [-6.78, 7.32, 21.53], [1.2, 4.07, 23.53], [-1.11, 3.25, 23.53], [-5.64, 6.5, 23.53], [-3.35, 7.31, 23.53], [-6.78, 7.31, 25.53], [-6.73, 9.76, 25.52], [-4.43, 13.0, 25.52], [-4.42, 10.56, 25.55], [-3.32, 7.3, 27.52], [1.15, 6.57, 27.56], [-1.09, 3.26, 27.55], [1.17, 4.14, 27.46], [-4.38, 10.51, 29.57], [-4.42, 12.95, 29.37], [-6.66, 9.74, 29.31], [-6.81, 7.35, 29.37], [-5.52, 3.98, 7.18], [-2.96, 9.57, 7.95], [1.51, 6.15, 7.98], [3.64, 7.16, 7.41], [0.11, 7.35, 9.53], [-4.6, 3.31, 9.4], [-2.17, 6.49, 9.51], [-2.26, 4.05, 9.55], [3.54, 7.3, 11.53], [1.24, 6.5, 11.55], [-3.33, 9.74, 11.54], [-1.02, 10.55, 11.51], [-2.24, 4.06, 13.53], [-2.21, 6.5, 13.53], [-4.54, 3.25, 13.53], [0.09, 7.32, 13.53], [-5.67, 4.07, 15.53], [-3.32, 9.75, 15.53], [1.22, 6.5, 15.53], [3.52, 7.31, 15.53], [0.09, 7.31, 17.53], [-4.54, 3.25, 17.53], [-2.21, 6.5, 17.53], [-2.24, 4.07, 17.53], [-1.13, 0.81, 19.53], [-5.64, 6.5, 19.53], [-3.32, 9.75, 19.53], [-1.02, 10.56, 19.53], [-2.24, 4.06, 21.53], [-2.21, 6.5, 21.53], [-4.54, 3.25, 21.53], [0.09, 7.32, 21.53], [-5.67, 4.07, 23.53], [-3.32, 9.75, 23.53], [1.22, 6.5, 23.53], [3.52, 7.31, 23.53], [0.08, 7.33, 25.51], [-4.52, 3.25, 25.51], [-2.2, 6.5, 25.52], [-2.23, 4.07, 25.55], [3.46, 7.33, 27.48], [-5.59, 6.47, 27.49], [-3.27, 9.74, 27.56], [-5.62, 4.05, 27.54], [-2.16, 4.03, 29.66], [-2.22, 6.49, 29.55], [0.18, 9.69, 29.53], [0.07, 7.29, 29.63], [-3.75, 5.09, 62.0], [-6.4, 9.45, 61.49], [-4.42, 8.03, 60.64], [-1.48, 5.92, 61.11], [-1.18, 3.25, 60.63], [0.9, 1.76, 59.87], [-6.1, 6.77, 59.0], [-2.01, 6.3, 58.64], [1.52, 3.77, 58.33], [-1.96, 3.81, 58.25], [-4.61, 8.16, 56.25], [-1.35, 3.37, 55.91], [-4.27, 5.46, 55.93], [1.14, 4.05, 55.88], [-7.44, 7.75, 55.57], [-4.57, 8.14, 53.67], [-4.06, 5.34, 53.37], [1.35, 3.93, 53.31], [-1.58, 6.02, 53.33], [-7.39, 7.73, 52.99], [-0.54, 5.24, 51.26], [-5.0, 5.98, 51.14], [-0.7, 2.89, 50.47], [-5.94, 9.14, 49.62], [-3.81, 7.59, 49.56], [-1.74, 6.13, 49.14], [-1.72, 3.64, 48.13], [-7.35, 7.72, 47.84], [-5.24, 6.16, 47.65], [0.69, 4.35, 47.35], [-2.63, 4.32, 45.85], [-5.78, 9.01, 45.54], [-3.68, 7.44, 45.35], [-0.21, 5.03, 45.06], [-0.2, 2.53, 44.06], [-7.2, 7.57, 43.63], [-5.08, 6.02, 43.57], [-1.24, 5.77, 42.71], [-6.02, 9.18, 42.05], [-1.38, 3.42, 41.94], [-3.61, 7.45, 40.2], [-0.36, 2.66, 39.86], [-3.28, 4.75, 39.88], [2.13, 3.34, 39.82], [-6.45, 7.04, 39.52], [-3.58, 7.43, 37.62], [-3.06, 4.62, 37.31], [2.34, 3.22, 37.26], [-0.58, 5.3, 37.28], [-6.4, 7.02, 36.94], [0.51, 4.44, 35.26], [-4.03, 5.31, 35.05], [0.32, 2.19, 34.31], [-5.07, 8.54, 34.14], [-2.77, 6.88, 33.63], [-0.73, 5.42, 33.15], [-0.91, 3.02, 31.94], [-5.92, 6.84, 31.92], [-3.42, 7.42, 31.33], [1.55, 3.86, 31.31], [-1.42, 8.34, 62.0], [-4.07, 12.7, 61.49], [-2.09, 11.28, 60.64], [0.85, 9.17, 61.11], [1.14, 6.5, 60.63], [3.22, 5.02, 59.87], [-3.77, 10.02, 59.0], [0.32, 9.55, 58.64], [3.85, 7.02, 58.33], [0.37, 7.06, 58.25], [-2.28, 11.41, 56.25], [0.98, 6.62, 55.91], [-1.95, 8.71, 55.93], [3.46, 7.3, 55.88], [-5.11, 11.0, 55.57], [-2.24, 11.39, 53.67], [-1.73, 8.59, 53.37], [3.68, 7.18, 53.31], [0.75, 9.27, 53.33], [-5.06, 10.99, 52.99], [1.79, 8.49, 51.26], [-2.67, 9.23, 51.14], [1.63, 6.14, 50.47], [-3.61, 12.39, 49.62], [-1.48, 10.84, 49.56], [0.59, 9.38, 49.14], [0.6, 6.89, 48.13], [-5.02, 10.97, 47.84], [-2.91, 9.41, 47.65], [3.02, 7.6, 47.35], [-0.3, 7.57, 45.85], [-3.45, 12.26, 45.54], [-1.35, 10.69, 45.35], [2.11, 8.28, 45.06], [2.13, 5.78, 44.06], [-4.87, 10.83, 43.63], [-2.75, 9.27, 43.57], [1.09, 9.02, 42.71], [-3.69, 12.43, 42.05], [0.95, 6.67, 41.94], [-1.29, 10.7, 40.2], [1.97, 5.91, 39.86], [-0.95, 8.0, 39.88], [4.46, 6.59, 39.82], [-4.12, 10.29, 39.52], [-1.25, 10.68, 37.62], [-0.74, 7.88, 37.31], [4.67, 6.47, 37.26], [1.74, 8.56, 37.28], [-4.07, 10.27, 36.94], [-1.79, 1.34, 35.22], [-1.68, 8.5, 35.1], [2.59, 5.51, 34.42], [-2.71, 11.69, 34.13], [-0.6, 10.17, 33.64], [-3.16, 2.25, 33.19], [1.33, 6.5, 31.81], [-4.69, 10.7, 32.8], [-1.1, 10.62, 31.21], [3.83, 7.01, 31.45]], "largest_force_eV_per_A": 0.021}, "notes_on_the_results": {"warnings": ["The joined cell has rearranged, moving an atom of S in Bi₂In₄S₉ by 2.2 Å, and another search could end elsewhere.", "The comparison with measurements had no search of the whole zone, and took every spin–orbit shift from r²SCAN, so it doesn't test how the edges of Bi₂In₄S₉ are found here."]}, "run_times": ["structure search with the learned potential PET-MAD and D3 (216 atoms): 773 s on 16 vCPUs (AMD EPYC).", "r²SCAN+rVV10 potentials and edges of a bulk crystal in our DFT code, 2 runs (8 to 30 atoms): 7 to 28 s each on 16 vCPUs (AMD EPYC, Intel Xeon).", "HSE06 band edges of a bulk crystal in our DFT code (8 atoms): 28 s on 16 vCPUs (Intel Xeon).", "HSE06 band edges of a bulk crystal in our DFT code (30 atoms): 12 s on 60 vCPUs (AMD EPYC).", "r²SCAN+rVV10 relaxation of a slab in our DFT code, 7 runs (96 to 216 atoms): 83 to 1,746 s each on 16 vCPUs (AMD EPYC, Intel Xeon).", "r²SCAN+rVV10 single point of a slab in our DFT code, 3 runs (216 atoms): 214 to 306 s each on 60 vCPUs (Intel Xeon).", "r²SCAN+rVV10 single point of a slab in our DFT code, 4 runs (96 to 120 atoms): 94 to 200 s each on 16 vCPUs (AMD EPYC, Intel Xeon).", "HSE06 band edges of ZnGeAs₂, at listed points and over the zone, in our DFT code (8 atoms): 15 s on 16 vCPUs (Intel Xeon).", "HSE06 band edges of Bi₂In₄S₉, at listed points and over the zone, in our DFT code (30 atoms): 33 s on 16 vCPUs (AMD EPYC).", "HSE06 band edges of Bi₂In₄S₉ over the zone, without and with spin–orbit coupling, each started from r²SCAN, in our DFT code (30 atoms): 1,197 s on 16 vCPUs (Intel Xeon)."]}